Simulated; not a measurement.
{"formula": "CaAs2", "space_group": "Cmcm", "property": "orbital make-up of the electronic states", "method": {"name": "r²SCAN, with Löwdin's projections of the states", "program": "our DFT code", "known_error": "In our tests on 61 crystals, our DFT code and VASP agreed within 0.05 eV on a centre and 1 point on a share nine times in ten, but another choice of orbitals often changes a share by 10 to 60% of itself, and typically moves a centre by 0.1 eV, or by 0.3 for an early metal's d and 0.7 for a metal's p."}, "notes": ["Our DFT code projects the states on free atoms' orbitals, made orthogonal by Löwdin's method, and our own script averages over energy, so counts and shares are approximate.", "A shell's centre is the mean energy of the middle 80% of its filled states, over all its element's atoms, and its marks are the means around their 10% and 90% points. Its count includes its share of the bonds, so a formally empty shell has one too.", "Energies are from the Fermi level, and states are counted down to −17 eV. A shell may have gaps between its marks, so its centre is a mean and needn't be a level. Weight in a distant band can pull a mark far out, and the centre too.", "Densities of states are of both spins, and are converged to about 5%, except beside narrow peaks and in dips. Those at the Fermi level are averaged over about 0.1 eV, so beside a steep edge they take in its tail.", "The rest of the states lies in shells that aren't named, such as most elements' outer s, or in no orbital, as between the atoms. Most metals' empty p shells aren't projected on, so their neighbours' counts and shares take in part of that weight.", "The empty d shell of Ca is projected on for the shares, and not for the counts.", "The d shell of Ca is wide enough to take in part of the neighbours' states, so its weight at the Fermi level can be too high."], "caution": "The crystal's structure or ground state is in some doubt; see the notes after the results.", "structure": {"cell": {"a": 4.211, "b": 16.757, "c": 3.814}, "sites": [["Ca", "4c", 0, 0.1126, 0.25], ["As", "4c", 0, 0.4507, 0.25], ["As", "4c", 0, 0.7445, 0.25]], "relaxed_in": "r²SCAN", "starting_structure": "a guess, made by putting other elements into another crystal's structure, and relaxing or resizing it with learned potentials"}, "values": {"filled_shells": {"As 4s": {"electrons_per_atom": 1.8, "centre_eV": -10.84, "lower_mark_eV": -13.4, "upper_mark_eV": -6.2}, "As 4p": {"electrons_per_atom": 3.8, "centre_eV": -3.06, "lower_mark_eV": -6.7, "upper_mark_eV": -0.9}}, "states_at_the_fermi_level_per_eV_per_atom": 0.19, "mean_states_per_eV_per_atom_in_ranges_from_the_fermi_level": {"−1.5 to 0 eV": 0.38, "−0.3 to 0 eV": 0.23, "0 to 0.3 eV": 0.22, "0 to 1.5 eV": 0.37}, "shares_at_the_fermi_level_percent": {"As 4p": 75, "Ca 3d": 15, "As 4s": 6, "the rest": 4}, "states_at_the_fermi_level_per_eV_per_atom_of_its_element": {"Ca 3d": 0.086, "As 4s": 0.017, "As 4p": 0.21}}, "ground_state": {"method": "r²SCAN", "program": "our DFT code", "energy_above_hull_meV_per_atom": 81, "magnetic_order": "none"}, "notes_on_the_results": {"notes": ["Within 1.5 eV of the Fermi level the density of states, per eV and atom and averaged over about 0.1 eV, is highest (0.63) at the lower end of that range. Within 1.5 eV of the Fermi level it is lowest (0.17) at +0.05 eV.", "The remaining notes are on the crystal's structure and ground state.", "Another structure of this formula, one built by analogy with a form of CaSb₂, in space group P2_1/m, lies 59 meV per atom below the crystal."]}, "run_times": {"this_property": ["Our DFT code, r²SCAN single point with density of states, 2 runs (6 atoms, 9×9×9 k-mesh, 4,352-point k-mesh for the density of states): 11 to 20 s each on 16 vCPUs.", "Of these, the runs added for the analysis of the shells (methods run: r²SCAN) used 5.3 vCPU-minutes.", "Of these, the runs added for the analysis of the Fermi level (methods run: r²SCAN) used 2.9 vCPU-minutes.", "A calculation may also rest on runs that weren't added for it."]}}